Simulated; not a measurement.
{"formula": "FePTe", "space_group": "P2_1/c", "property": "elastic stiffness", "method": {"name": "r²SCAN, from the stresses under strains of about 1% with the atoms relaxed, at 0 K", "program": "dft", "known_error": "In our tests of r²SCAN on semiconductors and insulators without moments, the bulk modulus was typically 6% from the measured one (167 crystals), and the shear modulus 4%, mostly too high (57)."}, "notes": ["The constants are the independent ones, in Voigt's notation, with x along a and y in the plane of a and b.", "The first three moduli are a polycrystal's, as Hill's means of Reuss's and Voigt's bounds, and they give the sound speeds and the Debye temperature. The hydrostatic bulk modulus is a single crystal's, in the limit of zero pressure. The minimum conductivity is Cahill's estimate of what vibrations alone would carry in the same solid fully disordered, at high temperature, and isn't the crystal's.", "An elastically stable crystal can still have unstable vibrations.", "The values leave out spin–orbit coupling."], "caution": "The crystal's structure or ground state is in some doubt; see the notes after the results.", "values": {"bulk_modulus_GPa": 130, "shear_modulus_GPa": 113, "young_modulus_GPa": 262, "poisson_ratio": 0.16, "elastically_stable": true, "elastic_constants_GPa": {"C11": 273, "C12": 44.6, "C13": 57.0, "C22": 326, "C23": 46.1, "C33": 286, "C44": 107, "C55": 97.5, "C66": 125, "C15": 1.2, "C25": -12.3, "C35": -29.3, "C46": -24.3}, "density_g_per_cm3": 7.16, "hydrostatic_bulk_modulus_GPa": 129, "bulk_modulus_bounds_GPa": [129, 131], "shear_modulus_bounds_GPa": [110, 115], "universal_anisotropy_index": 0.24, "bulk_over_shear_modulus": 1.15, "young_moduli_along_x_y_z_GPa": [257, 313, 262], "linear_compressibilities_along_x_y_z_per_TPa": [2.72, 2.35, 2.68], "longitudinal_sound_speed_km_per_s": 6.26, "transverse_sound_speed_km_per_s": 3.97, "mean_sound_speed_km_per_s": 4.36, "debye_temperature_K": 510, "minimum_lattice_thermal_conductivity_W_per_m_K": 1.2}, "structure": {"cell": {"a": 6.048, "b": 5.938, "c": 6.032, "beta": 113.32}, "sites": [["Fe", "4e", 0.2956, 0.0172, 0.2959], ["P", "4e", 0.361, 0.1459, 0.6624], ["Te", "4e", 0.1563, 0.6246, 0.3602]], "relaxed_in": "r²SCAN", "starting_structure": "a guess, made by putting other elements into a known structure and scaling its cell"}, "ground_state": {"method": "r²SCAN", "program": "dft", "energy_above_hull_meV_per_atom": 74, "magnetic_order": "none"}, "notes_on_the_results": {"notes": ["The remaining notes are on the crystal's structure and ground state.", "The crystal's relaxation moved far from the starting structure.", "Without spin–orbit coupling, a narrow gap in r²SCAN of a compound of Sb, Te, Hg or Tl can be too wide as well as too narrow."]}, "run_times": {"this_property": ["r²SCAN relaxation in a fixed cell for the elastic constants, 8 runs (12 atoms, 96 k-points): from 10 s (5 steps) to 17 s (4 steps) on 16 vCPUs (AMD EPYC), summing to 1.8 min."]}}